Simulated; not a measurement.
{"property": "nucleation of a metal on a surface: a small cluster, flat against heaped", "metal": "Rh", "atoms": 2, "substrate": "bare hexagonal La₂O₃(0001)", "series": ["Rh clusters on bare hexagonal La₂O₃(0001), by the number of atoms", "Clusters of 2 atoms on bare hexagonal La₂O₃(0001), by the metal", "Clusters of 2 Rh atoms, by the substrate"], "slab": "The slab was cut from the bulk crystal, with 2 layers of five planes, of which the lowest is held. Its back is bare and relaxed. Its cell has 90 atoms.", "method": "Plane-wave PAW DFT, with a dipole correction, a 2×2 k-mesh and 0.03 eV of Gaussian smearing, from which the energies are extrapolated to none. r²SCAN+rVV10 (cutoff 570 eV) chose the structures. PBEsol (510 eV) and rev-vdW-DF2 (510 eV) relaxed those again wherever they give a value, with no wider search. All are on r²SCAN+rVV10's lattice. HSE06+D3(BJ) (510 eV) gives single points on r²SCAN+rVV10's structures. In the DFT code each final energy had a search for lower electronic states with collinear spins, which doesn't try every magnetic order. There is no spin–orbit, zero-point or thermal term, and no vibrations were calculated. The free atom is in each method's lowest state, which needn't be the real atom's.", "search": "The learned potentials PET-MAD-S v1.6.0 and PET-OMat-S v1.0.0 (with D3) and a third one relaxed 350 random, grown and altered starts, and any that split or came within 4.3 Å of its periodic image was dropped. r²SCAN+rVV10 at 450 eV on a 1×1 k-mesh shifted off Γ began to relax 14 of their low structures, and went on with 6, of which 1 had the full settings. A potential also chose some of the relaxations' steps, but every structure here ends on DFT's own forces (at most 0.06 eV/Å, or 0.08 in the other relaxed methods).", "definitions": "A cluster is heaped if an atom sits on top of others, or stands over 1.2 Å above one and clearly further from the slab, so an upright one counts. Any other is called flat, and can be tilted, puckered or even three-dimensional. Either may be a saddle. One under which a bond of the slab has parted counts apart, as reacted. Reactions, alloying and defects weren't searched for. But for their difference, the energies are of the lower of flat and heaped, and a positive binding is a gain.", "known_errors": "This method missed our own marks against measurements. In r²SCAN+rVV10, dimers' binding on metals had a median error of 47% (0.09 eV; always guessing the measured median gives 34%), too strong in 6 of 14, with the right sign in 10 of 11 changes over 0.1 eV. Lone atoms' binding, nearly all on metals, had a median error of 26% (0.53 eV; always guessing the measured median gives 15%), too strong in 21 of 26, with the right sign in 48 of 62 changes over 0.1 eV. Whether the flat cluster of six is the lower gave the observed wetting in 50 of 59 pairs, and wrongly said 'wets' in 9 and 'does not wet' in 0, while guessing that metals alone are wetted gets 50. No nitride, silica or passivated face was among these. A search of twice the effort from another seed, on 25 random pairs of this sort, ended over 0.1 eV lower for 8 of 129 structures and as much higher for 1 (by at most 1.2 eV, or 11% of that one's binding against free atoms). It found 6 forms that the first hadn't, and missed 3. With a denser mesh (and a metal one layer thicker) or a wider sheet, the binding per atom of 12 clusters of four against free atoms moved by at most 0.09 eV (2%). Heaped less flat moved by at most 0.11 eV (10% of its mean size), but for one case whose new search missed the lowest heap, by 2.0 eV.", "energies_eV": {"binding per atom, against lone adatoms": {"r²SCAN+rVV10": 0.47, "PBEsol": 0.48, "rev-vdW-DF2": 0.52, "HSE06+D3(BJ)": 0.37}, "binding of the last atom, against a lone adatom": {"r²SCAN+rVV10": 0.93, "PBEsol": 0.95, "rev-vdW-DF2": 1.04, "HSE06+D3(BJ)": 0.73}, "energy per atom over the bulk metal": {"r²SCAN+rVV10": 2.91, "PBEsol": 3.09, "rev-vdW-DF2": 2.91}, "binding per atom, against free atoms": {"r²SCAN+rVV10": 2.88, "PBEsol": 3.58, "rev-vdW-DF2": 3.2, "HSE06+D3(BJ)": 2.51}}, "agreement_on_the_sign": {"binding per atom, against lone adatoms": "all 4 methods agree"}, "forms_not_found": {"heaped": "Of the heaped structures that r²SCAN+rVV10 followed, 4 became flat."}, "structures_in_r²SCAN+rVV10": {"surface_cell_ang": [[11.79, 0.0], [-5.89, 10.21]], "flat": {"shape": "a line", "raised_atoms": 0, "distances_between_neighbours_ang": [2.33], "each_atom's_nearest_in_the_slab_ang": ["O 2.01", "O 1.95"], "heights_over_the_clean_slab's_highest_atom_but_H_ang": [1.59, 2.0], "largest_move_of_a_slab_atom_but_H_ang": 0.39, "bader_charge_e": -0.11, "atoms'_Hirshfeld_moments_muB": [1.1, 0.8], "moment_of_the_cell_muB": 2.0, "highest_filled_and_lowest_empty_level_on_the_mesh_from_the_vacuum_eV": [-4.35, -3.08], "binding_within_the_cluster_lifted_off_and_frozen_eV": 2.38, "binding_of_that_frozen_cluster_to_the_slab_eV": 3.37, "distance_to_its_periodic_image_ang": 9.5, "atoms_from_its_middle_ang": ["Rh 1.14 -0.07 -0.21", "Rh -1.14 0.07 0.21"], "nearest_slab_atoms_ang": ["O -1.62 -0.62 -1.56", "O 2.60 -0.52 -1.52", "La 0.47 -1.71 -2.42", "La -1.48 1.72 -2.32", "La 2.46 1.74 -2.40"]}}, "states_in_HSE06+D3(BJ)": {"flat": {"moment_of_the_cell_muB": 2.0, "highest_filled_and_lowest_empty_level_on_the_mesh_from_the_vacuum_eV": [-4.75, -2.4]}, "clean slab": {"band_edges_from_the_vacuum_on_a_3x3_mesh_through_Gamma_eV": [-6.39, -1.05]}}, "lone_adatom": {"binding_against_the_free_atom_eV": {"r²SCAN+rVV10": 2.41, "PBEsol": 3.11, "rev-vdW-DF2": 2.67, "HSE06+D3(BJ)": 2.14}, "in_r²SCAN+rVV10": {"each_atom's_nearest_in_the_slab_ang": ["O 2.12, O 2.12"], "heights_over_the_clean_slab's_highest_atom_but_H_ang": [1.17], "largest_move_of_a_slab_atom_but_H_ang": 0.29, "bader_charge_e": 0.05, "atoms'_Hirshfeld_moments_muB": [0.9], "moment_of_the_cell_muB": 1.0, "highest_filled_and_lowest_empty_level_on_the_mesh_from_the_vacuum_eV": [-4.13, -2.49]}}, "free_atom's_unpaired_electrons": {"r²SCAN+rVV10": 3.0, "PBEsol": 3.0, "rev-vdW-DF2": 3.0, "HSE06+D3(BJ)": 3.0}, "bulk_metal_cohesive_energy_eV": {"r²SCAN+rVV10": 5.79, "PBEsol": 6.67, "rev-vdW-DF2": 6.11}, "clean_slab_in_r²SCAN+rVV10": {"band_edges_from_the_vacuum_on_a_3x3_mesh_through_Gamma_eV": [-5.77, -1.35]}, "run_times": ["relaxations with a learned potential, and not DFT, 5 runs (91 to 92 atoms): 1 to 13 s each on one shared H100.", "search for a cluster's structures on the learned potential PET-MAD-S v1.6.0, 2 runs (91 to 92 atoms): 438 to 477 s each on 8 vCPUs (AMD EPYC, Intel Xeon).", "search for a cluster's structures on the learned potential PET-OMat-S v1.0.0, 2 runs (91 to 92 atoms): 174 to 321 s each on 8 vCPUs (AMD EPYC, Intel Xeon).", "r²SCAN+rVV10 points of a first look at a cluster, in the DFT code, 5 runs (91 to 92 atoms): 357 to 601 s each on 8 vCPUs (AMD EPYC 9755, Intel Xeon).", "r²SCAN+rVV10 points of a first look at a cluster (first steps chosen on PET-MAD-S v1.6.0, corrected to them), in the DFT code, 5 runs (91 to 92 atoms): 299 to 863 s each on 8 vCPUs (AMD EPYC 9755, Intel Xeon).", "r²SCAN+rVV10 points of a first look at a cluster (first steps chosen on PET-OMat-S v1.0.0, corrected to them), in the DFT code, 12 runs (91 to 92 atoms): 306 to 1,029 s each on 8 vCPUs (AMD EPYC 9755, Intel Xeon).", "r²SCAN+rVV10 points that relax a cluster (first steps chosen on PET-OMat-S v1.0.0, corrected to them), in the DFT code, 6 runs (91 to 92 atoms): 416 to 3,799 s each on 8 vCPUs (AMD EPYC, AMD EPYC 9755, Intel Xeon).", "r²SCAN+rVV10 points that relax a cluster (first steps chosen on PET-MAD-S v1.6.0, corrected to them), in the DFT code, 3 runs (91 to 92 atoms): 245 to 945 s each on 8 vCPUs (AMD EPYC, AMD EPYC 9755, Intel Xeon).", "r²SCAN+rVV10 points that relax a cluster, with the search for lower states (first steps chosen on PET-MAD-S v1.6.0, corrected to them), in the DFT code (92 atoms): 905 s on 16 vCPUs (AMD EPYC).", "PBEsol points that relax a cluster, with the search for lower states (first steps chosen on PET-MAD-S v1.6.0, corrected to them), in the DFT code (92 atoms): 532 s on 16 vCPUs (Intel Xeon).", "rev-vdW-DF2 points that relax a cluster, with the search for lower states (first steps chosen on PET-MAD-S v1.6.0, corrected to them), in the DFT code (92 atoms): 469 s on 16 vCPUs (AMD EPYC).", "HSE06+D3(BJ) single point of a cluster on its slab, with the search for lower states, in the DFT code, 2 runs (91 to 92 atoms): 2,868 to 4,885 s each on 32 vCPUs (AMD EPYC 9755).", "r²SCAN+rVV10 single points of a cluster lifted off its slab, with the search for lower states, in the DFT code (2 atoms): 1,534 s on 8 vCPUs (AMD EPYC 9755).", "r²SCAN+rVV10 relaxation of a clean slab (90 atoms): 714 s on 16 vCPUs (AMD EPYC 9755).", "test of whether clusters break a slab's bonds, on the learned potential PET-MAD-S v1.6.0 (94 atoms): 183 s on 4 vCPUs (AMD EPYC).", "test of whether clusters break a slab's bonds, on the learned potential PET-OMat-S v1.0.0 (94 atoms): 126 s on 4 vCPUs (AMD EPYC).", "drawing of a cluster's random starts, 14 runs (91 to 96 atoms): 3 to 4 s each on 4 vCPUs (AMD EPYC).", "r²SCAN+rVV10 points that relax a cluster, with the search for lower states (first steps chosen on PET-OMat-S v1.0.0, corrected to them), in the DFT code (91 atoms): 986 s on 16 vCPUs (Intel Xeon 6975P-C).", "PBEsol relaxation of a clean slab, 2 runs (90 atoms): 69 to 171 s each on 16 vCPUs (AMD EPYC, Intel Xeon).", "PBEsol points that relax a cluster, with the search for lower states (first steps chosen on PET-OMat-S v1.0.0, corrected to them), in the DFT code (91 atoms): 555 s on 16 vCPUs (Intel Xeon 6975P-C).", "rev-vdW-DF2 relaxation of a clean slab, 2 runs (90 atoms): 69 to 225 s each on 16 vCPUs (AMD EPYC, Intel Xeon).", "rev-vdW-DF2 points that relax a cluster, with the search for lower states (first steps chosen on PET-OMat-S v1.0.0, corrected to them), in the DFT code (91 atoms): 1,038 s on 16 vCPUs (Intel Xeon).", "r²SCAN+rVV10 single point of a clean slab, with the search for lower states, in the DFT code (90 atoms): 337 s on 16 vCPUs (Intel Xeon).", "r²SCAN+rVV10 states of a free atom in the DFT code (1 atoms): 56 s on 8 vCPUs (AMD EPYC).", "r²SCAN+rVV10 relaxation of a bulk metal in the DFT code (1 atoms): 12 s on 8 vCPUs (AMD EPYC).", "r²SCAN+rVV10 single point of a clean slab, for its band edges, in the DFT code (90 atoms): 15 s on 32 vCPUs (Intel Xeon).", "PBEsol single point of a clean slab, with the search for lower states, in the DFT code (90 atoms): 238 s on 16 vCPUs (Intel Xeon Platinum 8488C).", "PBEsol states of a free atom in the DFT code (1 atoms): 18 s on 8 vCPUs (AMD EPYC).", "PBEsol relaxation of a bulk metal in the DFT code (1 atoms): 8 s on 8 vCPUs (AMD EPYC).", "rev-vdW-DF2 single point of a clean slab, with the search for lower states, in the DFT code (90 atoms): 215 s on 16 vCPUs (AMD EPYC).", "rev-vdW-DF2 states of a free atom in the DFT code (1 atoms): 38 s on 8 vCPUs (AMD EPYC).", "rev-vdW-DF2 relaxation of a bulk metal in the DFT code (1 atoms): 8 s on 8 vCPUs (AMD EPYC).", "HSE06+D3(BJ) single point of a clean slab, with the search for lower states, in the DFT code (90 atoms): 2,450 s on 32 vCPUs (AMD EPYC 9755).", "HSE06+D3(BJ) states of a free atom in the DFT code (1 atoms): 57 s on 8 vCPUs (AMD EPYC).", "HSE06+D3(BJ) single point of a clean slab, for its band edges, in the DFT code (90 atoms): 307 s on 32 vCPUs (AMD EPYC 9755)."]}